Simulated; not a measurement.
{"reaction": "MoH(CH3O)Cp2 + CH3OH → Mo(CH3O)2Cp2 + H2", "what": "Protolysis in the gas: the CH3O of CH3OH takes the place of H on Mo, and that leaves with its H.", "abbreviations": {"Cp": "cyclopentadienyl, C5H5"}, "about": "One reaction of two uncharged molecules in the gas. The first is a precursor for atomic layer or chemical vapour deposition, a fragment of one or the product of its earlier exchanges, and the other a co-reactant, etchant, by-product or radical that it may meet. Such reactions run where doses overlap, and are only analogues of those on a surface. The reaction was listed by rule, so the same pair may react faster in another way, and its molecules may never have been made. Each is taken as a monomer, though some, such as BH3 and many of Al's, dimerise. Formulas show which atoms are joined, and no multiple bonds.", "method": {"program": "PySCF 2.15.1, in Gaussian basis sets with density fitting. Elements beyond Kr have scalar-relativistic core potentials, and lighter ones no relativity.", "search": "The learned potential OrbMol-v2 searched each molecule's shapes, conformers and spins. It sought the path from random guesses with the bonds half made, and by drawing the free molecules together, and followed each saddle down on both sides. Isomers of one complex are taken to interconvert freely.", "structures": "The lowest few forms of each molecule and the lowest path's saddles were relaxed in ωB97X-D3(BJ), in def2-TZVP with def2-SVP on C and H. So were that path's intermediates, and the reactants' complex and the deepest one where the potential binds them by over 34 kJ/mol, in one whole spin. That functional also gave the harmonic vibrations (by finite differences), the dipoles, the Mayer bond orders and the Hirshfeld charges, whose free atoms are spherical, spin-restricted Hartree–Fock ones.", "energies": "Single points on those structures in def2-TZVPD, with no counterpoise correction. ωB97M-V is the main method, and each molecule has the spin that is lowest in it. Open shells are unrestricted, and so is a singlet saddle, pair's complex or molecule with a partly filled d shell, where ωB97X-D3(BJ) finds that lower. Those states were tested for stability only in that functional, from which the others start. The d⁰ molecules of Cr, Ru and Os were tested too, unless a doubt says otherwise, but are taken as open shells only where all four functionals prefer that by 8 kJ/mol or more, since exact exchange favours it. Other singlet molecules are restricted and untested. r²SCAN has no exact exchange, and usually puts barriers too low. Spin–orbit coupling is left out, but for the levels of free O, OH and halogen atoms, which are from separate first-order PBE0 runs in our DFT code.", "thermal_terms": "Ideal gases at 1 bar, of rigid rotors with unscaled harmonic vibrations, each in one conformer. The entropy of modes under about 100 cm⁻¹ is damped by Grimme's formula. All the methods share these terms.", "rates": "Transition-state theory from the free reactants over each saddle, with Eckart's tunnelling. That is in series with their meeting, as hard spheres 5 Å across, and with the products' parting, by detailed balance with such a meeting (or for a single product, with its falling apart at kT/h). They're forward rates, in the limit of high pressure, with any complex in a steady state. An error of 10 kJ/mol changes one eightfold at 300 °C. The shared entropies' error can be tenfold too, and isn't in the spread."}, "known_errors": ["Against measurements on small molecules, ωB97M-V missed three of our five marks. Its reaction enthalpies are off by 7 kJ/mol on average (8%) in 27 cases with no transition metal, which passed, and by 20 (24%) in 14 with one, which missed. Its 16 rates of abstraction are off threefold on average, which passed. Its 12 other rates are off twentyfold, and their changes between like cases by 106%, which missed. The worst are its only two of transition metals: Ti(NMe2)4 with NH3 is ten million times too slow, for no known reason, and Fe(CO)4 with H2, which changes spin, 20,000 times too fast. Its 20 activation energies are off by 7 kJ/mol (42%), which missed. In that order CCSD(T), which lacks that Ti case, is off by 6%, 16%, elevenfold, eightfold and 21%. Four more cases have no calculated rate. Nearly all the rates are of silanes and germanes, and none is of Mo, W, Ru, Rh or Ir, nor of an exchange between centres, a silylation, an addition to an oxo or a transfer of O.", "In 47 random cases with a rate, most of them small, a separate search from other random starts gave one over ten times higher in 1 (2%), by 300,000 times, and over ten times lower in 2.", "DFT refines only the potential's lowest saddle for a stage, unless that fails. "], "molecules": {"MoH(CH3O)Cp2": {"spin": "singlet", "reacting_bonds": ["Mo–H 1.66 Å, order 0.84"], "charges_e": ["Mo +0.49"], "dipole_D": 2.55, "symmetry_number": 1}, "CH3OH": {"spin": "singlet", "reacting_bonds": ["H–O 0.96 Å, order 0.98"], "dipole_D": 1.78, "symmetry_number": 1}, "Mo(CH3O)2Cp2": {"spin": "singlet", "reacting_bonds": ["Mo–O 2.01 Å, order 0.82"], "charges_e": ["Mo +0.61"], "dipole_D": 3.49, "symmetry_number": 1}, "H2": {"spin": "singlet", "reacting_bonds": ["H–H 0.76 Å, order 1.00"], "dipole_D": 0.0, "symmetry_number": 2}}, "reaction_enthalpy_at_298_K_kJ_mol": {"ωB97M-V": 19.4, "PW6B95-D3(BJ)": 12.2, "PBE0-D3(BJ)": 25.5, "r²SCAN-D4": -0.2, "range": "25.7 kJ/mol, 179% of their mean size", "signs": "too near zero to tell"}, "of_which_zero_point_kJ_mol": -18.6, "reaction_entropy_at_298_K_J_mol_K": -54.8, "ωB97M-V_reaction_free_energy_at_1_bar_kJ_mol": {"100 °C": 39.9, "200 °C": 45.0, "300 °C": 49.7, "400 °C": 54.1}, "paths": [{"whole_spin": "singlet", "tries": 200, "path": "The lowest found. A lower one may exist.", "stages": [{"saddle_between": "the reactants' complex and the products' complex, by descents on the potential, whose saddle is like this one", "imaginary_mode_cm-1": "1222i", "enthalpy_over_the_free_reactants_at_298_K_kJ_mol": {"ωB97M-V": 197.1, "PW6B95-D3(BJ)": 202.6, "PBE0-D3(BJ)": 190.8, "r²SCAN-D4": 169.7, "range": "32.9 kJ/mol, 17% of their mean size", "signs": "agree"}, "of_which_zero_point_kJ_mol": -12.9, "entropy_at_298_K_J_mol_K": -147.3, "parting": ["Mo–H 1.88 Å, order 0.50", "H–O 1.25 Å, order 0.38"], "forming": ["Mo–O 2.09 Å, order 0.45", "H–H 1.02 Å, order 0.43"], "other_bonds_between_the_two": ["Mo–H 1.95 Å, order 0.20"], "charge_on_the_first_reactants_atoms_e": 0.05, "structure_Å": "Mo 0.00 0.00 0.00; C -0.64 -2.78 0.91; H -1.46 -2.83 1.65; H 0.32 -2.69 1.46; H -0.64 -3.73 0.35; O -0.86 -1.71 0.03; C -1.53 0.96 1.40; H -2.49 0.48 1.57; C -0.29 0.66 2.06; H -0.15 -0.02 2.89; C 0.73 1.49 1.44; H 1.78 1.53 1.74; C 0.10 2.27 0.43; H 0.60 2.94 -0.27; C -1.27 1.94 0.40; H -2.00 2.31 -0.31; C -1.09 1.43 -2.63; H -0.14 1.81 -3.01; C -1.25 0.20 -1.83; H -0.81 -0.71 -2.27; C -2.71 0.09 -1.61; H -3.18 -0.74 -1.08; C -3.33 1.18 -2.15; H -4.39 1.41 -2.11; C -2.31 2.02 -2.79; H -2.51 2.97 -3.30; H 1.42 -0.99 0.74; C 1.83 -0.61 -2.53; H 1.27 0.00 -3.25; H 2.90 -0.61 -2.81; H 1.45 -1.64 -2.57; O 1.69 -0.07 -1.22; H 1.80 -0.72 -0.17"}], "lowest_complexes_found": [{"what": "the reactants' complex", "enthalpy_over_the_free_reactants_at_298_K_kJ_mol": {"ωB97M-V": -48.2, "PW6B95-D3(BJ)": -45.0, "PBE0-D3(BJ)": -46.3, "r²SCAN-D4": -45.5, "range": "3.2 kJ/mol, 7% of their mean size", "signs": "agree"}, "entropy_at_298_K_J_mol_K": -145.6, "parting": ["Mo–H 1.66 Å, order 0.82", "H–O 0.99 Å, order 0.92"], "forming": ["Mo–O 3.87 Å, order 0.00", "H–H 2.55 Å, order 0.00"], "charge_on_the_first_reactants_atoms_e": 0.12}]}], "rates": {"°C": [100, 200, 300, 400], "log10_rate_constant_cm3_per_molecule_and_s": {"ωB97M-V": [-41.3, -35.5, -31.7, -29.0], "PW6B95-D3(BJ)": [-42.1, -36.1, -32.2, -29.4], "PBE0-D3(BJ)": [-40.4, -34.8, -31.1, -28.5], "r²SCAN-D4": [-37.4, -32.5, -29.2, -26.9], "range": [4.7, 3.6, 3.0, 2.5]}, "ωB97M-V_log10_chance_per_collision": [-31.9, -26.2, -22.4, -19.7], "ωB97M-V_limited_at_300_°C_by": "a saddle", "ωB97M-V_tunnelling_factor_at_the_highest_saddle": [3.2, 1.9, 1.5, 1.4]}, "run_times": ["search over shapes, conformers and spins, with the learned potential OrbMol-v2, 2 runs (27 to 31 atoms): 215 to 426 s each on 16 vCPUs (AMD EPYC).", "ωB97X-D3(BJ) relaxations and vibrations, and single points in four functionals, in PySCF, 2 runs (27 to 31 atoms): 4,176 to 11,975 s each on 16 vCPUs (Intel Xeon).", "search over shapes, conformers and spins, with the learned potential OrbMol-v2, 2 runs (2 to 6 atoms): 12 s each on 4 vCPUs (AMD EPYC, Intel Xeon).", "ωB97X-D3(BJ) relaxations and vibrations, and single points in four functionals, in PySCF, 2 runs (2 to 6 atoms): 8 to 31 s each on 4 vCPUs (AMD EPYC).", "search for a reaction's path, with the learned potential OrbMol-v2, 2 runs (33 atoms): 2,467 to 3,629 s each on 16 vCPUs (AMD EPYC).", "ωB97X-D3(BJ) saddle search and vibrations, and single points in four functionals, in PySCF (33 atoms): 7,973 s on 16 vCPUs (AMD EPYC).", "ωB97X-D3(BJ) relaxation of a complex, its vibrations, and single points in four functionals, in PySCF (33 atoms): 6,261 s on 16 vCPUs (AMD EPYC)."]}